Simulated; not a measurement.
{"formula": "BiMgO(AsO4)", "space_group": "P-1", "property": "Bader charges", "method": {"name": "r²SCAN, with Bader's analysis of the density", "program": "our DFT code", "known_error": "In our tests on over 100 crystals, our DFT code's and VASP's mean charges of an element differed by 0.01 e in the median, and by about 0.3 e at most, in perchlorates, where our DFT code's match a calculation with all the electrons."}, "notes": ["A Bader charge is not an oxidation state: in a salt it's usually smaller, and in an alloy it also counts how the atoms share the space.", "Our own script averages the atoms' charges, and gives any maximum of the density on a bond between two like atoms of a non-metal or metalloid to those atoms.", "The values leave out spin–orbit coupling.", "The remaining notes are on the crystal's structure and ground state.", "With spin–orbit coupling a gap in r²SCAN is usually too narrow, so it needn't be nearer the real one than the gap without."], "values": {"mean_charges_e": {"Bi": 1.96, "Mg": 1.77, "As": 2.83, "O": -1.31}, "mean_basin_volumes_Å3": {"Bi": 19.7, "Mg": 4.8, "As": 7.7, "O": 14.8}}, "structure": {"cell": {"a": 5.29, "b": 6.764, "c": 6.868, "alpha": 110.81, "beta": 107.95, "gamma": 95.86}, "sites": [["Bi", "2i", 0.0921, 0.2609, 0.0321], ["Mg", "2i", 0.331, 0.8656, 0.7295], ["As", "2i", 0.3425, 0.3161, 0.6127], ["O", "2i", 0.0814, 0.2751, 0.3742], ["O", "2i", 0.234, 0.1549, 0.7258], ["O", "2i", 0.2688, 0.9998, 0.0477], ["O", "2i", 0.3721, 0.7394, 0.4277], ["O", "2i", 0.4181, 0.5832, 0.7921]], "relaxed_in": "r²SCAN", "starting_structure": "a guess, made by putting other elements into another crystal's structure, and relaxing or resizing it with learned potentials"}, "ground_state": {"method": "r²SCAN", "program": "our DFT code", "energy_above_hull_meV_per_atom": 0, "magnetic_order": "none"}, "notes_on_the_results": {"notes": ["The remaining notes are on the crystal's structure and ground state.", "Without spin–orbit coupling, a wide gap in r²SCAN of an oxide of Bi is typically within about 10% of the measured edge of absorption."]}, "run_times": {"this_property": ["Our DFT code, r²SCAN single point with Bader charges (16 atoms, 200 k-points): 13 s on 16 vCPUs (AMD EPYC)."]}}